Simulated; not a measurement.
{"formula": "BeAs2", "space_group": "C2/c", "property": "phonon spectrum", "method": {"name": "harmonic phonons by finite displacements in r²SCAN", "program": "The DFT code for the forces and phonopy 4.13 for the interpolation, with our own scripts for the force constants and sums", "known_error": "In our tests of r²SCAN on insulators without moments, the highest optical frequency at Γ, without any longitudinal shift, was typically 1.3% from the measured one (91 crystals) and the entropy at 298 K 1.2% (62), with nine in ten within about 6 and 4%, but one soft polar mode was 30% too low."}, "notes": ["The force constants are from frozen waves at 6 distinct wavevectors, on a superlattice that is at least 15 Å across.", "The LO–TO splitting is from Born charges and ε∞ found by perturbation theory with r²SCAN.", "The sums over the modes are given whether or not the crystal survives to each temperature, and leave out anharmonicity and thermal expansion.", "An instability between the calculated wavevectors could be missed, as could a weak one to a uniform strain.", "The Debye temperature is that of a Debye spectrum with the same mean frequency, and can lie far from the usual one, which rests on the sound waves.", "The dispersion's lines are in the reciprocal axes of the conventional cell, and run from Γ up to the wave that doubles the primitive cell. A point with * is interpolated, which is least sure for the lowest branches, and can make a real mode imaginary. At ζ = 0 the longitudinal modes have their shift for that direction.", "Wavevectors q are in the reciprocal axes of the conventional cell."], "structure": {"cell": {"a": 10.694, "b": 10.692, "c": 8.369, "beta": 108.61}, "sites": [["Be", "8f", 0.0826, 0.1862, 0.0755], ["Be", "8f", 0.17, 0.4389, 0.4242], ["As", "4e", 0, 0.0746, 0.25], ["As", "4e", 0, 0.5503, 0.25], ["As", "8f", 0.0798, 0.3125, 0.5705], ["As", "8f", 0.1691, 0.0627, 0.9273], ["As", "8f", 0.2381, 0.3122, 0.2504]], "relaxed_in": "r²SCAN", "starting_structure": "a guess, made by putting other elements into another crystal's structure, and relaxing or resizing it with learned potentials"}, "values": {"has_imaginary_modes": false, "highest_frequency_cm-1": 603, "optical_frequencies_at_gamma_cm-1": [76, 80, 81, 85, 86, 96, 102, 103, 107, 108, 110, 112, 119, 124, 125, 132, 132, 136, 155, 155, 156, 158, 182, 183, 191, 216, 221, 222, 222, 235, 236, 242, 247, 250, 251, 253, 256, 257, 259, 261, 263, 264, 265, 266, 277, 483, 486, 486, 488, 489, 490, 492, 493, 505, 506, 506, 506, 527, 531, 531, 536, 576, 577, 586, 588, 591, 593, 594, 599], "frequencies_at_zone_boundary_cm-1": {"q = (1/2, 1/2, 0)": [62, 66, 76, 76, 86, 90, 100, 100, 106, 110, 112, 113, 115, 120, 125, 127, 128, 136, 137, 143, 145, 151, 154, 156, 165, 166, 181, 189, 195, 199, 212, 215, 230, 231, 236, 236, 241, 247, 253, 257, 258, 260, 263, 264, 265, 266, 268, 268, 479, 480, 487, 487, 488, 491, 493, 494, 497, 499, 508, 509, 516, 518, 522, 524, 573, 577, 584, 585, 588, 588, 590, 601], "q = (1/2, 1/2, 1/2)": [66, 67, 70, 70, 80, 81, 85, 95, 97, 99, 111, 111, 118, 120, 129, 130, 134, 136, 140, 144, 152, 155, 159, 165, 167, 170, 179, 190, 191, 197, 213, 216, 231, 232, 236, 241, 242, 243, 253, 255, 257, 258, 260, 264, 265, 265, 270, 271, 479, 480, 488, 489, 491, 494, 496, 497, 498, 498, 508, 509, 516, 518, 523, 526, 573, 576, 588, 589, 590, 591, 594, 603], "q = (0, 0, 1/2)": [68, 68, 73, 73, 79, 79, 84, 84, 93, 93, 102, 102, 103, 103, 119, 119, 120, 120, 132, 132, 138, 138, 155, 155, 158, 158, 190, 190, 216, 216, 226, 226, 236, 236, 247, 247, 250, 250, 256, 256, 261, 261, 264, 264, 264, 264, 268, 268, 485, 485, 487, 487, 490, 490, 493, 493, 506, 506, 507, 507, 530, 530, 535, 535, 577, 577, 587, 587, 591, 591, 595, 595], "q = (1, 0, 0)": [86, 87, 90, 91, 92, 96, 96, 99, 109, 111, 115, 120, 123, 123, 131, 133, 134, 145, 147, 156, 156, 162, 167, 170, 173, 175, 176, 180, 180, 183, 192, 194, 225, 227, 230, 231, 237, 240, 252, 254, 256, 257, 260, 263, 264, 266, 269, 270, 474, 477, 484, 488, 493, 494, 496, 497, 501, 502, 502, 502, 505, 505, 507, 508, 569, 571, 576, 578, 594, 598, 599, 603], "q = (1, 0, 1/2)": [92, 92, 94, 94, 95, 95, 96, 96, 111, 111, 121, 121, 125, 125, 132, 132, 146, 146, 154, 154, 161, 161, 166, 166, 172, 172, 174, 174, 175, 175, 190, 190, 226, 226, 234, 234, 236, 236, 250, 250, 260, 260, 262, 262, 267, 267, 268, 268, 480, 480, 485, 485, 491, 491, 493, 493, 497, 497, 504, 504, 506, 506, 506, 506, 574, 574, 584, 584, 587, 587, 597, 597]}, "dispersion_cm-1": {"(ζ, 0, 0)": {"ζ = 0": [0, 0, 0, 76, 80, 81, 85, 86, 96, 102, 103, 107, 108, 110, 112, 119, 124, 125, 132, 132, 136, 155, 155, 156, 158, 182, 183, 191, 216, 221, 222, 222, 235, 236, 241, 247, 250, 251, 253, 256, 257, 259, 261, 263, 264, 265, 266, 277, 483, 486, 487, 488, 489, 490, 493, 493, 505, 506, 506, 506, 527, 531, 531, 536, 576, 579, 586, 588, 593, 593, 594, 599], "ζ = 1/2*": [53, 58, 84, 84, 89, 98, 98, 101, 106, 108, 108, 114, 119, 120, 125, 127, 129, 134, 136, 138, 147, 149, 151, 157, 163, 164, 173, 175, 203, 207, 215, 215, 235, 235, 237, 238, 240, 244, 254, 254, 257, 259, 262, 264, 265, 266, 268, 270, 479, 480, 485, 488, 490, 491, 495, 496, 500, 501, 501, 502, 519, 519, 521, 523, 575, 577, 577, 584, 585, 594, 594, 598], "ζ = 1": [86, 87, 90, 91, 92, 96, 96, 99, 109, 111, 115, 120, 123, 123, 131, 133, 134, 145, 147, 156, 156, 162, 167, 170, 173, 175, 176, 180, 180, 183, 192, 194, 225, 227, 230, 231, 237, 240, 252, 254, 256, 257, 260, 263, 264, 266, 269, 270, 474, 477, 484, 488, 493, 494, 496, 497, 501, 502, 502, 502, 505, 505, 507, 508, 569, 571, 576, 578, 594, 598, 599, 603]}, "(0, ζ, 0)": {"ζ = 0": [0, 0, 0, 76, 80, 81, 85, 86, 96, 102, 103, 107, 108, 110, 112, 119, 124, 125, 132, 132, 136, 155, 155, 156, 158, 182, 183, 191, 216, 221, 222, 222, 235, 236, 242, 247, 250, 251, 253, 256, 257, 259, 261, 263, 264, 265, 266, 277, 483, 486, 486, 488, 489, 490, 492, 495, 505, 506, 506, 506, 527, 531, 531, 536, 576, 577, 586, 591, 591, 593, 594, 599], "ζ = 1/2*": [54, 57, 81, 83, 84, 88, 94, 99, 103, 105, 108, 115, 117, 119, 124, 124, 127, 132, 133, 135, 139, 152, 158, 164, 172, 174, 178, 184, 209, 209, 212, 212, 232, 235, 235, 237, 237, 245, 250, 253, 258, 259, 264, 265, 265, 268, 268, 271, 477, 480, 486, 489, 493, 493, 494, 499, 500, 501, 502, 503, 519, 520, 521, 524, 571, 577, 581, 585, 592, 595, 596, 602], "ζ = 1": [86, 87, 90, 91, 92, 96, 96, 99, 109, 111, 115, 120, 123, 123, 131, 133, 134, 145, 147, 156, 156, 162, 167, 170, 173, 175, 176, 180, 180, 183, 192, 194, 225, 227, 230, 231, 237, 240, 252, 254, 256, 257, 260, 263, 264, 266, 269, 270, 474, 477, 484, 488, 493, 494, 496, 497, 501, 502, 502, 502, 505, 505, 507, 508, 569, 571, 576, 578, 594, 598, 599, 603]}, "(0, 0, ζ)": {"ζ = 0": [0, 0, 0, 76, 80, 81, 85, 86, 96, 102, 103, 107, 108, 110, 112, 119, 124, 125, 132, 132, 136, 155, 155, 156, 158, 182, 183, 191, 216, 221, 222, 222, 235, 236, 241, 247, 250, 251, 253, 256, 257, 259, 261, 263, 264, 265, 266, 277, 483, 486, 486, 488, 489, 490, 492, 493, 505, 506, 506, 506, 527, 531, 531, 540, 576, 579, 586, 588, 592, 593, 594, 599], "ζ = 1/4*": [39, 39, 56, 79, 82, 83, 84, 88, 92, 97, 98, 103, 103, 106, 108, 122, 122, 129, 130, 133, 141, 147, 150, 158, 166, 169, 183, 184, 217, 218, 226, 227, 236, 237, 245, 245, 250, 252, 255, 255, 257, 260, 261, 263, 264, 265, 266, 275, 484, 485, 487, 487, 489, 490, 493, 493, 505, 506, 506, 507, 528, 531, 532, 538, 577, 578, 588, 588, 590, 592, 594, 597], "ζ = 1/2": [68, 68, 73, 73, 79, 79, 84, 84, 93, 93, 102, 102, 103, 103, 119, 119, 120, 120, 132, 132, 138, 138, 155, 155, 158, 158, 190, 190, 216, 216, 226, 226, 236, 236, 247, 247, 250, 250, 256, 256, 261, 261, 264, 264, 264, 264, 268, 268, 485, 485, 487, 487, 490, 490, 493, 493, 506, 506, 507, 507, 530, 530, 535, 535, 577, 577, 587, 587, 591, 591, 595, 595]}}, "density_of_states": {"bin_width_cm-1": 40, "percent_of_modes": [0, 4, 15, 14, 8, 10, 17, 0, 0, 0, 0, 1, 18, 3, 10, 1]}, "mean_frequency_cm-1": 291, "mean_frequency_by_element_cm-1": {"Be": 504, "As": 185}, "debye_temperature_of_the_mean_frequency_K": 559, "widest_gap_cm-1": 197, "branch_groups": [{"branches": 48, "range_cm-1": [0, 277], "kinetic_energy_percent": {"As": 97}}, {"branches": 16, "range_cm-1": [474, 540], "kinetic_energy_percent": {"Be": 94}}, {"branches": 8, "range_cm-1": [569, 603], "kinetic_energy_percent": {"Be": 93}}], "zero_point_energy_meV_per_atom": 54.2, "vibrational_free_energy_meV_per_atom": {"50 K": 54, "100 K": 52, "200 K": 39, "298 K": 18, "600 K": -84, "1000 K": -276}, "vibrational_entropy_J_per_K_mol_atoms": {"50 K": 1.9, "100 K": 6.9, "200 K": 16.6, "298 K": 24.1, "600 K": 39.8, "1000 K": 52.1}, "isochoric_heat_capacity_J_per_K_mol_atoms": {"50 K": 4.4, "100 K": 10.5, "200 K": 17.3, "298 K": 20.5, "600 K": 23.6, "1000 K": 24.5}, "isochoric_specific_heat_at_298_K_J_per_g_K": 0.388, "mean_on_site_force_constant_N_per_m": {"Be": 141, "As": 188}, "rms_displacement_along_one_axis_at_298_K_Å": {"Be": 0.09, "As": 0.077}, "rms_displacement_along_one_axis_at_0_K_Å": {"Be": 0.066, "As": 0.039}, "rms_displacement_by_axis_at_298_K_Å": {"Be": {"a": 0.09, "b": 0.09, "c": 0.09}, "As": {"a": 0.077, "b": 0.077, "c": 0.077}}}, "ground_state": {"method": "r²SCAN", "program": "dft", "energy_above_hull_meV_per_atom": 0, "magnetic_order": "none"}, "notes_on_the_results": {"notes": ["The optical frequencies at Γ are without the shift of the longitudinal modes, which takes none above the highest.", "The zone's boundary is listed only where a wave doubles the cell. The softest mode there has 96% of its kinetic energy on As. As moves furthest.", "The remaining notes are on the crystal's structure and ground state.", "At its size, the gap in r²SCAN is typically 20 to 40% too narrow, by our tests, and can be under half the real one."]}, "run_times": {"this_property": ["r²SCAN single point, 168 runs: from 29 s (24 atoms, 144 k-points) to 2.1 min (48 atoms, 72 k-points) on 16 vCPUs, summing to 3.8 h.", "r²SCAN DFPT permittivity and Born charges with their ground state (24 atoms, 100 k-points, further k-points of its own for the field's response): 4.5 min on 16 vCPUs (AMD EPYC).", "phonopy, phonon spectrum and thermal properties from given force constants (24 atoms): 6 s on 4 vCPUs (AMD EPYC).", "phonopy, phonon density of states from given force constants (24 atoms): 3 s on 4 vCPUs (AMD EPYC).", "phonopy, phonon dispersion from given force constants (24 atoms): 2 s on 4 vCPUs (AMD EPYC).", "Together these used 62 vCPU-hours."]}}